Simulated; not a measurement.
{"formula": "La4Si7", "space_group": "C222_1", "property": "plasma frequency and Fermi velocity", "method": {"name": "r²SCAN", "program": "Our DFT code and BoltzTraP2 26.3.1", "known_error": "In our tests on 28 metals, its plasma frequencies missed the measured ones by 13% in the median and were mostly too high, most of all in the magnets Fe and FeSn, at 1.7 and 2.6 times the measured."}, "notes": ["BoltzTraP2 interpolated the bands from 1328 irreducible k-points. The sums over the Fermi surface are at 300 K, without spin–orbit coupling. The plasma frequency is Drude's, unscreened. All electrons are taken to have one mean free path λ, which isn't calculated. Correlations that make electrons heavier are left out."], "caution": "The crystal's structure or ground state is in some doubt; see the notes after the results.", "values": {"plasma_frequency_eV": 2.06, "rms_fermi_velocity_1e5_m_per_s": 2.87, "resistivity_times_mean_free_path_1e-16_ohm_m2": 35.9, "lowest_plasma_frequency_eV": 2.01, "highest_plasma_frequency_eV": 2.12, "resistivity_times_mean_free_path_along_best_axis_1e-16_ohm_m2": 33.1, "resistivity_times_mean_free_path_along_worst_axis_1e-16_ohm_m2": 38.8}, "structure": {"cell": {"a": 6.017, "b": 14.104, "c": 12.025}, "sites": [["La", "4a", 0.0204, 0, 0], ["La", "4b", 0, 0.4972, 0.25], ["La", "8c", 0.2362, 0.2503, 0.3737], ["Si", "4b", 0, 0.9207, 0.25], ["Si", "8c", 0.0243, 0.4154, 0.9971], ["Si", "8c", 0.2304, 0.1684, 0.626], ["Si", "8c", 0.2426, 0.3352, 0.6243]], "relaxed_in": "r²SCAN", "starting_structure": "a guess, made by putting other elements into another crystal's structure, and relaxing or resizing it with learned potentials"}, "ground_state": {"method": "r²SCAN", "program": "our DFT code", "energy_above_hull_meV_per_atom": 2, "magnetic_order": "none"}, "notes_on_the_results": {"notes": ["The plasma frequency is 2.12 eV along b, 2.05 along a and 2.01 along c, with a root mean square of 2.06. On their own k-mesh, these sums have 0.46 states per eV and atom at the Fermi level.", "The resistivity times λ is 33.1 × 10⁻¹⁶ Ω m² along b, 36.4 along a and 38.8 along c, with a harmonic mean of 35.9.", "The remaining notes are on the crystal's structure and ground state.", "Only estimates put some other structures of this formula higher, so one may still be lower. They rest partly on a stored DFT result in ABINIT's r²SCAN, shifted by a fit to the scale of our DFT code's r²SCAN, and partly on a structure that a learned potential relaxed, and DFT didn't."]}, "run_times": {"this_property": ["Our DFT code, r²SCAN single point with band energies, 10 runs (22 atoms, 120 k-points): from 29 s (bands at 34 k-points) to 2.1 min (bands at 664 k-points) on 16 vCPUs (AMD EPYC), summing to 15 min.", "BoltzTraP2, band interpolation and Boltzmann transport, 5 runs (22 atoms, 8 bands): from 3 s (34 irreducible k-points) to 13 s (1,328 irreducible k-points) on 4 vCPUs (AMD EPYC), summing to 27 s.", "Together these used 4.0 vCPU-hours."]}}